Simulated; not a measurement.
{"film": "amorphous In–Ga–Zn oxide (In:Ga:Zn = 1:4:1)", "defect": "two H in an oxygen vacancy", "series": "Pairs of H in oxygen vacancies in amorphous In–Ga–Zn oxide (In:Ga:Zn = 1:4:1), from site to site", "method": "Plane-wave PAW DFT in our DFT code, at the one k-point (¼, ¼, ¼) and at the film's own fixed lattice. r²SCAN found the structures, with the middle of a smooth cutoff at 330 eV in the searches and then at 540 eV. HSE06, DD-PBE0 and HISS are single points at those structures, at 510 eV. DD-PBE0 has 1/ε∞ = 0.294 of exact exchange, by the film's calculated ε∞, and HISS is a double range-separated hybrid. An even number of electrons was relaxed without spin, and then tested for a lower magnetic state in r²SCAN, but in the hybrids only at saddles with a narrow gap. \"HSE06, relaxed\" is no single point, but has each structure converged again in HSE06. At each charge DFT relaxed starting structures about the site, and for a full shell that stayed there a learned potential proposed more. The lowest form at the site was taken, which needn't be the lowest in the cell. Where hops were searched, it then settled, step by step, into any lower minimum that it reaches with its electrons kept, either over less than 0.2 eV or, if that minimum is no hop away, by a way no higher than its lowest hop. Values are for the settled form unless they say otherwise. At charge 0 only forms with both H on metals were searched, and others may lie lower. At +2, which was searched less widely, the pair is H₂, or one H on metal with a hydroxyl near it. A hop moves an O or H by over 1.5 Å to another site, or changes what an H is bonded to. It keeps any trapped electrons at every minimum and saddle on its way, and in r²SCAN has a barrier back of at least 0.15 eV. Its barrier is r²SCAN's highest saddle over the start, with no zero-point energy or correction for images. Where it has several, those within 0.1 eV of that one were tested too, and some lower ones, as where its prefactor is large. Its rate adds the waiting time over any of them that lengthens the wait by a quarter or more in some method. An untested one may still be the slowest. A rate is along that one way, and counts no time in any minimum but the start. A hop's end may fall further. A single hop may be undone, so these aren't the activation energies of diffusion. Climbing-image nudged elastic bands (NEBs) ran towards the likeliest neighbouring minima. A saddle was sought at each hump, and any that converged was relaxed down both sides, until saddles, or NEBs with no hump, joined the two ends, or a few rounds had run. The lowest hops found are given, with each sort of end in turn. Rates are from harmonic transition-state theory with quantum modes and no thermal expansion, times Skodje and Truhlar's tunnelling factor for a parabolic barrier. A prefactor is one saddle's rate divided by exp(−barrier/kT), so it includes the zero-point energy, which the barrier leaves out. Every method's rate has r²SCAN's prefactor, in which any other mode within 15 cm⁻¹ of zero counts as 15. The modes are the whole cell's, at the lower cutoff. Structures and charges are r²SCAN's. In, Ga and Zn count as bonded to O within 2.65, 2.35 and 2.5 Å, and to H within 2.45, 2.2 and 2.25. A bond to O is broken or made if it passes that by 0.15 Å on both sides. Coordinates are in Å from the O, the vacant site, the H or the middle of two H.", "film's_making": "The film is modelled by 8 cubic, periodic and stoichiometric cells of 174 atoms, with no surface and no hydrogen of their own. A learned potential cooled each from a melt, at 10 K/ps from 1,900 to 700 K, at no pressure. r²SCAN relaxed the cells to zero pressure, though a cube keeps a shear stress of about 1 GPa, and aged them: it put a vacancy (neutral, and +2) or a proton at each O, or a hydride beside each metal atom, relaxed, undid that and relaxed again, and kept any form that was over 0.04 eV lower with no O–O or metal–metal bond. A wider search can still find lower ones. A sputtered or ALD film isn't made so, and its structure may differ.", "known_errors": "At 34 sites r²SCAN's search was repeated with twice the effort and another seed. Of their 50 lowest barriers, 37 stayed within 0.05 eV. The rest moved by a median of 24%, and three several-fold, mostly as the defect began in another form. At the full cutoff and with opposite finite differences, 12 hops' r²SCAN prefactors moved by 0.08 of a decade (root mean square; 20%), but the harmonic approximation itself wasn't tested. Converged again in cells eight times as large, in r²SCAN at the lower cutoff, 61 barriers moved by 0.10 eV (root mean square; 12% of their mean), and most where the defect rearranges the film widely. Nine more had saddles whose filled level lay over r²SCAN's conduction edge or within 0.3 eV of it, and at least four of those ionised. Even with their electrons kept at the defect, the nine fell by 25% on average (17% in HSE06 at those structures), and two by over 75%. At the same structures, 31 r²SCAN barriers differed in VASP by 0.05 eV (root mean square; 6%). Against the RPA at the same structures, 36 barriers of defects with H were on average 12% lower in r²SCAN, and 7 to 8% in HSE06 and DD-PBE0, while HISS's scattered by 12%. For 24 of bare vacancies, the root mean square difference was 5% in HSE06 and DD-PBE0, 10% in r²SCAN and 14% in HISS.", "lab_check": "We found no measured barrier or rate that is known to be this defect's, so these values are unchecked. Models of films' anneals and transistors' drift that were built on like calculations have missed their tests against measurements.", "cell": {"atoms": "In12 Ga48 Zn12 O102", "side_Å": 12.87, "film's_density_g/cm³": 5.53}, "site": "cell 4, site 108 (Ga2Zn), an O that was chosen at random, apart from its cell's others, but its defect then led to a lower form of the cell, in which it needn't be a typical one", "charges": [{"charge": "0", "start": {"vacant_O_site_in_the_perfect_film": {"its_metals_(and_how_many_O_each_has)": "Ga at 1.84 Å (5 O), Ga at 1.88 Å (5 O), Zn at 2.03 Å (4 O)", "Bader_charge_e": -1.31, "electron's_potential_energy_over_the_mean_at_O_eV": 0.26}, "hydrogen_is": "two H on metals", "hydrogen": [{"nearest_O_Å": 2.546, "its_metals": "Ga at 1.55 Å (3 O)", "other_H_Å": 2.684, "Bader_charge_e": -0.41}, {"nearest_O_Å": 2.368, "its_metals": "Ga at 1.56 Å (3 O)", "other_H_Å": 2.684, "Bader_charge_e": -0.43}]}, "search": "91 relaxations at neighbouring places, 38 NEBs and 46 saddles", "hops": [{"hop": "H moves among the metals", "saddles_on_the_way": 4, "at_the_highest": "a rearrangement on the way", "H_moves_Å": [0.64, 3.0], "film's_change": {"furthest_move": "Ga by 1.08 Å", "move_over_0.5_Å": "2 Ga, 3 Zn and 3 O", "bonds_broken": "4 Ga–O and 2 Zn–O", "bonds_made": "4 Ga–O and 2 Zn–O"}, "saddle": {"its_unstable_mode_moves_most": "H", "hydrogen": [{"nearest_O_Å": 2.432, "its_metals": "Ga at 1.70 Å (3 O), Ga at 1.73 Å (4 O)", "other_H_Å": 2.348, "Bader_charge_e": -0.45}, {"nearest_O_Å": 2.465, "its_metals": "Ga at 1.91 Å (3 O), Ga at 2.18 Å (4 O), Zn at 2.25 Å (4 O)", "other_H_Å": 2.348, "Bader_charge_e": -0.52}], "atoms_within_3.5_Å_of_the_moving_H_xyz": "H 0.00 0.00 0.00; Ga -1.59 -0.79 0.69; Ga 1.72 0.27 -1.32; Zn -1.18 1.66 -0.94; H -1.26 0.29 1.96; O -0.88 -2.29 -0.19; O 0.69 1.91 -1.48; O -2.49 0.31 -0.61; Ga 0.95 -2.50 0.02; O 1.80 -1.58 -1.32; O 2.68 1.25 -0.06; O 2.07 -1.82 1.38; O 1.15 0.64 2.92; Ga 1.12 -1.22 2.86; O -0.46 -2.01 2.59; Ga -0.58 1.28 3.19", "imaginary_wavenumber_cm⁻¹": 220}, "end": {"hydrogen_is": "two H on metals", "hydrogen": [{"nearest_O_Å": 2.411, "its_metals": "Ga at 1.55 Å (3 O), Ga at 1.90 Å (4 O)", "other_H_Å": 2.226, "Bader_charge_e": -0.44}, {"nearest_O_Å": 2.486, "its_metals": "Ga at 1.74 Å (4 O), Zn at 1.76 Å (3 O)", "other_H_Å": 2.226, "Bader_charge_e": -0.47}]}, "end_over_the_start_eV": {"r²SCAN": 0.31, "HSE06": 0.36, "DD-PBE0": 0.41, "HISS": 0.5, "HSE06, relaxed": 0.36}, "barrier_eV": {"r²SCAN": 0.74, "HSE06": 0.81, "DD-PBE0": 0.89, "HISS": 1.1, "HSE06, relaxed": 0.82}, "barrier's_range_across_methods": {"eV": 0.37, "percent_of_their_mean": 42}, "zero-point_change_eV": -0.12, "other_saddles_that_slow_it": [{"over_r²SCAN's_highest_eV": {"r²SCAN": -0.03, "HSE06": 0.0, "DD-PBE0": 0.0, "HISS": 0.02}, "imaginary_wavenumber_cm⁻¹": 156, "zero-point_change_eV": -0.1, "prefactor_THz": {"100 °C": 71.0, "250 °C": 40.0, "400 °C": 31.0}}, {"over_r²SCAN's_highest_eV": {"r²SCAN": -0.04, "HSE06": -0.04, "DD-PBE0": -0.04, "HISS": -0.05}, "imaginary_wavenumber_cm⁻¹": 44, "zero-point_change_eV": -0.08, "prefactor_THz": {"100 °C": 240.0, "250 °C": 150.0, "400 °C": 110.0}}], "rates": {"100 °C": {"prefactor_THz": 1100.0, "log10_of_the_rate_per_second": {"r²SCAN": 4.2, "HSE06": 2.8, "DD-PBE0": 1.8, "HISS": -1.3, "HSE06, relaxed": 2.8}, "range_in_decades": 5.5, "H's_rate_over_D's": 1.4}, "250 °C": {"prefactor_THz": 480.0, "log10_of_the_rate_per_second": {"r²SCAN": 6.7, "HSE06": 5.7, "DD-PBE0": 5.0, "HISS": 2.8, "HSE06, relaxed": 5.7}, "range_in_decades": 3.9, "H's_rate_over_D's": 1.3}, "400 °C": {"prefactor_THz": 330.0, "log10_of_the_rate_per_second": {"r²SCAN": 8.1, "HSE06": 7.3, "DD-PBE0": 6.8, "HISS": 5.0, "HSE06, relaxed": 7.3}, "range_in_decades": 3.0, "H's_rate_over_D's": 1.2}}, "notes": ["Its rates, and H's over D's (in r²SCAN), count the other saddles given too, while the barrier and the prefactor beside them are those of r²SCAN's highest alone. A height over it is from single points at both saddles, as the search left them, with spin tested only at a narrow gap. Relaxed HSE06 takes HSE06's."]}, {"hop": "from two H on metals to one H on metal and a hydroxyl", "saddles_on_the_way": 2, "H_moves_Å": [2.23, 0.09], "film's_change": {"furthest_move": "Ga by 1.12 Å", "move_over_0.5_Å": "2 Ga, 1 Zn and 2 O", "bonds_broken": "3 Ga–O and 1 Zn–O", "bonds_made": "1 In–O, 3 Ga–O and 1 Zn–O"}, "saddle": {"its_unstable_mode_moves_most": "H", "hydrogen": [{"nearest_O_Å": 1.289, "next_O_Å": 2.63, "between_those_O_Å": 3.42, "nearest_O's_metals": "Ga at 1.81 Å (4 O), Ga at 1.85 Å (4 O)", "other_H_Å": 3.69, "Bader_charge_e": 0.11}, {"nearest_O_Å": 2.38, "its_metals": "Ga at 1.56 Å (3 O)", "other_H_Å": 3.69, "Bader_charge_e": -0.42}], "atoms_within_3.5_Å_of_the_moving_H_xyz": "H 0.00 0.00 0.00; O 0.49 -0.85 0.84; Ga -0.73 0.26 -1.57; Ga 2.18 -0.23 0.65; Ga 0.51 2.31 0.96; O -2.36 -0.57 -1.02; O -2.04 0.62 1.57; Ga -0.36 -2.44 1.25; O 2.17 1.63 0.62; O 0.22 -1.16 -2.54; O 0.18 1.70 2.69; O 2.96 -0.89 -0.83; Ga -0.83 0.17 3.12; O -1.45 -1.67 2.56; O -1.05 3.20 0.53; O -1.05 -3.27 -0.22; Ga 2.02 -1.47 -2.37", "imaginary_wavenumber_cm⁻¹": 1136}, "end": {"hydrogen_is": "one H on metal and a hydroxyl", "hydrogen": [{"nearest_O_Å": 0.976, "next_O_Å": 2.44, "between_those_O_Å": 3.23, "nearest_O's_metals": "Ga at 1.87 Å (4 O), Ga at 1.89 Å (4 O)", "other_H_Å": 4.286, "Bader_charge_e": 0.56}, {"nearest_O_Å": 2.366, "its_metals": "Ga at 1.56 Å (4 O)", "other_H_Å": 4.286, "Bader_charge_e": -0.43}], "trapped_electrons": {"in_a_bond_whose_level_is_mixed_with_r²SCAN's_highest_valence_state,_or_lies_under_it": "Ga with 3 O (and gains 0.70 e), Ga with 3 O (and gains 0.58 e)", "closest_of_those_metals": "Ga–Ga at 2.67 Å, against 3.34 in the perfect film"}}, "end_over_the_start_eV": {"r²SCAN": 0.97, "HSE06": 0.9, "DD-PBE0": 0.94, "HISS": 1.07, "HSE06, relaxed": 0.9}, "barrier_eV": {"r²SCAN": 1.58, "HSE06": 1.7, "DD-PBE0": 1.81, "HISS": 2.09, "HSE06, relaxed": 1.7}, "barrier's_range_across_methods": {"eV": 0.52, "percent_of_their_mean": 29}, "zero-point_change_eV": -0.13, "rates": {"100 °C": {"prefactor_THz": 5000.0, "log10_of_the_rate_per_second": {"r²SCAN": -5.6, "HSE06": -7.3, "DD-PBE0": -8.7, "HISS": -12.5, "HSE06, relaxed": -7.2}, "range_in_decades": 7.0, "H's_rate_over_D's": 3.4}, "250 °C": {"prefactor_THz": 1500.0, "log10_of_the_rate_per_second": {"r²SCAN": 0.0, "HSE06": -1.2, "DD-PBE0": -2.2, "HISS": -5.0, "HSE06, relaxed": -1.2}, "range_in_decades": 5.0, "H's_rate_over_D's": 2.2}, "400 °C": {"prefactor_THz": 870.0, "log10_of_the_rate_per_second": {"r²SCAN": 3.1, "HSE06": 2.2, "DD-PBE0": 1.4, "HISS": -0.7, "HSE06, relaxed": 2.2}, "range_in_decades": 3.9, "H's_rate_over_D's": 1.8}}}, {"hop": "from two H on metals to H₂", "saddles_on_the_way": 2, "H_moves_Å": [1.96, 1.29], "film's_change": {"furthest_move": "Ga by 1.17 Å", "move_over_0.5_Å": "2 Ga, 3 O and 1 Zn", "bonds_broken": "5 Ga–O", "bonds_made": "3 Ga–O and 1 Zn–O"}, "saddle": {"its_unstable_mode_moves_most": "H", "hydrogen": [{"nearest_O_Å": 2.472, "its_metals": "Ga at 1.75 Å (3 O), Ga at 2.14 Å (3 O)", "other_H_Å": 1.188, "Bader_charge_e": -0.22}, {"nearest_O_Å": 2.405, "its_metals": "Ga at 1.80 Å (4 O)", "other_H_Å": 1.188, "Bader_charge_e": -0.35}], "atoms_within_3.5_Å_of_the_moving_H_xyz": "H 0.00 0.00 0.00; H 0.75 -0.09 -0.92; Ga -1.43 -1.01 -0.11; Ga -0.39 0.61 2.01; O 1.46 0.34 1.97; O -0.50 -2.33 -1.08; Zn -0.91 1.53 -1.93; O -2.13 0.12 -1.53; O -0.21 -2.13 1.86; Ga 1.48 -1.54 2.01; Ga 2.02 0.08 -2.18; Ga 1.32 -2.67 -0.92; O 0.99 1.81 -2.37; O -1.75 1.89 1.84; O 2.39 -2.06 0.51; O 3.07 1.13 -1.05", "imaginary_wavenumber_cm⁻¹": 1076}, "end": {"hydrogen_is": "H₂", "hydrogen": [{"nearest_O_Å": 2.171, "other_H_Å": 0.747, "Bader_charge_e": 0.09}, {"nearest_O_Å": 2.392, "other_H_Å": 0.747, "Bader_charge_e": -0.12}], "trapped_electrons": {"of_the_highest_filled_level": "Ga with 3 O has 21% (and gains 0.65 e), Ga with 3 O has 19% (and gains 0.57 e)", "closest_of_those_metals": "Ga–Ga at 2.49 Å, against 3.34 in the perfect film"}}, "end_over_the_start_eV": {"r²SCAN": 0.49, "HSE06": 0.45, "DD-PBE0": 0.49, "HISS": 0.53, "HSE06, relaxed": 0.45}, "barrier_eV": {"r²SCAN": 1.6, "HSE06": 1.69, "DD-PBE0": 1.8, "HISS": 2.02, "HSE06, relaxed": 1.69}, "barrier's_range_across_methods": {"eV": 0.42, "percent_of_their_mean": 24}, "zero-point_change_eV": -0.12, "rates": {"100 °C": {"prefactor_THz": 840.0, "log10_of_the_rate_per_second": {"r²SCAN": -6.7, "HSE06": -8.0, "DD-PBE0": -9.3, "HISS": -12.3, "HSE06, relaxed": -7.9}, "range_in_decades": 5.6, "H's_rate_over_D's": 4.0}, "250 °C": {"prefactor_THz": 240.0, "log10_of_the_rate_per_second": {"r²SCAN": -1.0, "HSE06": -1.9, "DD-PBE0": -2.9, "HISS": -5.0, "HSE06, relaxed": -1.9}, "range_in_decades": 4.0, "H's_rate_over_D's": 2.5}, "400 °C": {"prefactor_THz": 140.0, "log10_of_the_rate_per_second": {"r²SCAN": 2.2, "HSE06": 1.5, "DD-PBE0": 0.7, "HISS": -0.9, "HSE06, relaxed": 1.5}, "range_in_decades": 3.1, "H's_rate_over_D's": 2.0}}}]}], "note_on_the_runs": "A run of rough relaxations has up to four, with the time of all and the steps of the longest.", "run_times": ["rough r²SCAN relaxations of a search, in our DFT code, 27 runs (175 atoms): 420 to 3,178 s each on 4 vCPUs (AMD EPYC, Intel Xeon).", "rough r²SCAN bands, with their saddles and descents, in our DFT code, 13 runs (175 atoms): 994 to 6,545 s each on 4 vCPUs (AMD EPYC, Intel Xeon).", "rough r²SCAN bands, with their saddles and descents, in our DFT code, 23 runs (175 atoms): 11 to 111 s each on one H100.", "rough r²SCAN bands, with their saddles and descents, in our DFT code, 12 runs (175 atoms): 180 to 2,304 s each on 8 vCPUs (AMD EPYC, Intel Xeon).", "r²SCAN saddle search and single point, in our DFT code, 3 runs (175 atoms): 190 to 390 s each on 8 vCPUs (AMD EPYC, AMD EPYC 9755, Intel Xeon).", "single points in HSE06, DD-PBE0, HISS, with the search for lower states, in our DFT code, 5 runs (175 atoms): 38 to 44 s each on one H100.", "HSE06 saddle search and single point, in our DFT code, 2 runs (175 atoms): 33 to 34 s each on one H100.", "r²SCAN relaxation and single point, in our DFT code, 3 runs (175 atoms): 162 to 324 s each on 8 vCPUs (AMD EPYC, Intel Xeon).", "HSE06 relaxation and single point, in our DFT code, 2 runs (175 atoms): 23 to 28 s each on one H100.", "the whole cell's rough r²SCAN force constants, by finite differences, in our DFT code, 6 runs (175 atoms): 202 to 276 s each on one H100.", "HSE06 saddle search and single point, in our DFT code (175 atoms): 702 s on 16 vCPUs (AMD EPYC 9R45).", "single points in HSE06, DD-PBE0, HISS, with the search for lower states, in our DFT code (175 atoms): 1,180 s on 16 vCPUs (Intel Xeon 6975P-C).", "HSE06 relaxation and single point, in our DFT code (175 atoms): 1,435 s on 16 vCPUs (Intel Xeon Platinum 8124M).", "single points in r²SCAN, HSE06, DD-PBE0, HISS, with the search for lower states, in our DFT code, 3 runs (175 atoms): 46 to 49 s each on one H100."]}